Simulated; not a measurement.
{"material": "amorphous Si₄₉Ta₃₃Mg₁₃Ti₅ oxide", "family": "silicate, aluminate and oxynitride glasses", "design": {"Al": 0, "Mg": 13, "Sr": 0, "La": 0, "Y": 0, "Sc": 0, "Ta": 33, "Ti": 5, "nitrogen": 0}, "nominal_atomic_percent": {"Si": 16.14, "Ta": 10.87, "Mg": 4.28, "Ti": 1.65, "O": 67.05}, "method": "One small cell of this glass, which a learned potential quenched from the melt. r²SCAN in the DFT code relaxed the atoms without spin, in a cell whose volume the potential had set, and HSE06 was run on the result. A gap lies between a cell's highest filled and lowest empty levels at Γ, so tail and defect states count. The formation energy is from the elements' crystals and O₂ and N₂ molecules, with no correction. The quench is many orders of magnitude faster than any real melt's, and the glass has no hydrogen or pores, so a deposited film may be denser or lighter. This composition may crystallise or unmix when it is really melted.", "check_against_measurements": "None of these values has been checked against measurements.", "atoms_in_the_cell": {"Mg": 3, "O": 53, "Si": 13, "Ta": 8, "Ti": 2}, "shows_crystalline_order": false, "formation_energy_ev_per_atom": -2.955, "r2scan_gap_ev": 3.389, "hse06_gap_ev": 4.629, "relaxation": {"converged": true, "steps": 8, "energy_change_ev": -0.263, "largest_force_left_ev_per_angstrom": 0.049}, "structure_from_the_learned_potential": {"cubic_cell_side_angstrom": 10.535, "positions_angstrom": {"Mg": [[9.912, 1.602, 2.206], [6.725, 5.973, 2.762], [9.885, 4.552, 2.407]], "O": [[10.436, 9.196, 10.505], [0.477, 3.361, 8.478], [1.85, 1.76, 0.036], [4.898, 4.018, 5.794], [7.208, 6.774, 6.62], [7.057, 6.492, 9.247], [8.525, 9.851, 4.26], [6.159, 4.041, 1.966], [7.401, 7.489, 3.914], [4.589, 6.035, 2.518], [0.647, 0.529, 8.388], [9.376, 5.21, 6.688], [9.008, 10.291, 6.698], [6.48, 0.311, 7.464], [0.242, 10.437, 2.611], [1.428, 8.596, 8.271], [0.685, 9.944, 5.273], [4.929, 5.951, 7.621], [9.912, 7.064, 9.197], [6.137, 9.258, 5.445], [6.438, 2.591, 4.146], [9.609, 1.104, 0.28], [2.482, 1.576, 7.005], [6.186, 9.602, 2.919], [8.63, 1.758, 8.324], [1.796, 6.115, 2.49], [0.084, 5.249, 0.665], [5.294, 10.378, 0.519], [9.621, 7.93, 5.641], [7.04, 5.063, 4.559], [6.733, 1.426, 1.848], [5.707, 8.411, 7.986], [7.962, 9.768, 1.107], [10.25, 2.668, 6.22], [2.886, 4.994, 0.461], [2.693, 8.485, 3.701], [1.662, 7.269, 0.001], [3.941, 9.861, 6.736], [8.649, 4.229, 9.239], [7.331, 3.333, 6.552], [2.971, 0.078, 1.997], [8.589, 3.05, 2.499], [2.763, 4.544, 7.277], [3.295, 3.478, 2.958], [8.306, 9.9, 9.146], [2.241, 1.392, 4.149], [8.071, 5.949, 1.274], [3.263, 10.486, 9.316], [0.675, 3.009, 2.67], [1.766, 3.807, 4.99], [3.488, 6.189, 5.285], [9.583, 5.66, 3.914], [4.386, 2.593, 0.588]], "Si": [[6.522, 10.402, 1.563], [9.09, 10.089, 10.535], [4.025, 5.212, 6.49], [1.561, 5.903, 0.869], [9.643, 9.531, 5.444], [0.612, 8.057, 9.578], [1.918, 2.91, 3.66], [6.248, 6.885, 7.882], [5.553, 9.608, 6.904], [8.069, 0.31, 7.863], [7.025, 2.784, 2.632], [6.412, 3.761, 5.282], [7.084, 9.053, 4.151]], "Ta": [[1.533, 3.142, 6.772], [8.689, 5.881, 10.083], [4.224, 4.226, 1.581], [8.616, 6.342, 5.304], [1.749, 10.184, 3.551], [3.602, 0.846, 0.454], [2.332, 10.254, 7.745], [9.006, 3.487, 7.432]], "Ti": [[0.365, 1.811, 9.573], [3.163, 6.735, 3.565]]}}, "structure_relaxed_by_dft": {"cubic_cell_side_angstrom": 10.535, "positions_angstrom": {"Mg": [[9.87, 1.62, 2.231], [6.742, 5.965, 2.749], [9.816, 4.603, 2.373]], "O": [[10.415, 9.191, 10.52], [0.5, 3.363, 8.448], [1.897, 1.799, 0.028], [4.937, 4.098, 5.766], [7.177, 6.657, 6.603], [7.028, 6.459, 9.246], [8.491, 9.852, 4.275], [6.134, 4.038, 1.996], [7.418, 7.468, 3.897], [4.584, 6.047, 2.535], [0.712, 0.571, 8.531], [9.398, 5.195, 6.665], [9.056, 10.303, 6.726], [6.498, 0.298, 7.422], [0.264, 10.445, 2.576], [1.4, 8.628, 8.299], [0.645, 9.913, 5.197], [4.867, 5.977, 7.65], [9.897, 7.049, 9.212], [6.12, 9.204, 5.43], [6.42, 2.583, 4.171], [9.616, 1.125, 0.303], [2.43, 1.514, 6.937], [6.173, 9.574, 2.901], [8.604, 1.776, 8.295], [1.834, 6.125, 2.477], [0.104, 5.236, 0.652], [5.311, 10.4, 0.515], [9.564, 7.928, 5.681], [7.143, 5.019, 4.496], [6.759, 1.417, 1.883], [5.771, 8.4, 7.973], [7.981, 9.771, 1.121], [10.253, 2.656, 6.209], [2.893, 4.986, 0.458], [2.722, 8.518, 3.635], [1.655, 7.275, 0.009], [3.954, 9.837, 6.801], [8.688, 4.205, 9.267], [7.348, 3.363, 6.547], [2.953, 0.113, 1.965], [8.574, 3.066, 2.546], [2.783, 4.49, 7.254], [3.267, 3.507, 2.983], [8.289, 9.921, 9.157], [2.209, 1.41, 4.118], [8.128, 5.856, 1.284], [3.259, 10.477, 9.317], [0.652, 3.032, 2.635], [1.728, 3.803, 4.987], [3.468, 6.213, 5.289], [9.675, 5.7, 3.913], [4.377, 2.589, 0.642]], "Si": [[6.539, 10.395, 1.563], [9.094, 10.125, 10.533], [4.015, 5.23, 6.491], [1.561, 5.893, 0.859], [9.604, 9.515, 5.449], [0.58, 8.048, 9.598], [1.865, 2.932, 3.652], [6.236, 6.851, 7.853], [5.577, 9.585, 6.897], [8.071, 0.324, 7.862], [7.009, 2.792, 2.662], [6.443, 3.785, 5.272], [7.071, 9.022, 4.135]], "Ta": [[1.532, 3.116, 6.766], [8.652, 5.867, 10.059], [4.199, 4.243, 1.614], [8.642, 6.313, 5.267], [1.728, 10.207, 3.552], [3.623, 0.855, 0.458], [2.332, 10.234, 7.772], [9.025, 3.492, 7.422]], "Ti": [[0.394, 1.879, 9.638], [3.153, 6.768, 3.571]]}}, "run_times": ["a learned potential's quench at 7 K/ps in LAMMPS, 4 melts to a run, 4 runs (399 to 401 atoms): 4,352 to 4,411 s each on 4 vCPUs (AMD EPYC).", "a learned potential's quench of 6 small cells in LAMMPS (79 atoms): 252 s on 4 vCPUs (AMD EPYC).", "r²SCAN relaxation, 6 runs (78 to 83 atoms): 34 to 137 s each on 16 vCPUs (AMD EPYC, Intel Xeon).", "r²SCAN single point, 6 runs (78 to 83 atoms): 6 to 26 s each on 16 vCPUs (AMD EPYC, Intel Xeon).", "HSE06 single point, 6 runs (78 to 83 atoms): 13 to 62 s each on 16 vCPUs (AMD EPYC, Intel Xeon)."]}